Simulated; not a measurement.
{"what": "One Ar atom of 25 eV hits Si(111), with one H on each top Si atom, after 5.2 exchanges per nm² of H for F, along the normal, as an ion from a plasma would", "aimed_at": "a point 0.1 Å from the highest Si atom", "series": "Other records change one of the energy, the projectile, the angle, the aim and the surface.", "method": "Born–Oppenheimer dynamics on r²SCAN forces from plane-wave PAW DFT in VASP, at a cutoff of 400 eV, with the PAW files Si_GW, H_GW, F_GW_new and Ar_GW, one k-point off Γ, Gaussian smearing of 0.08 eV and no dipole correction. Our script moved the atoms by velocity Verlet, with a varying time step. The slab was relaxed in r²SCAN, to forces of 0.04 eV/Å, and starts at rest, with no thermal or zero-point motion. The Ar arrives as a neutral atom with 25 eV far from the surface, and stands for an ion that has been neutralised on its way in. The atoms at the slab's back are on weak springs, with friction and a mass of at least 16 daltons, so that they take up the shock as a deep solid would. Atoms over 4.3 Å to the side of the first contact have a weaker friction, which takes up what would have spread sideways, unless the projectile has touched them or they're off their sites. Spin-polarised states are tried as atoms come loose. They're also tried every 70 steps while a bond is broken. If a trial's state is lower, and the atom or group that gains the moment is loose, that gets the difference back as motion, having been pulled back by too high a state. Otherwise the difference is lost. Whatever comes clear of the slab is taken out of the cell, and its energy is corrected for the rest of its way by calculating it and the slab apart. The run ends 60 fs after the last atom had 1 eV or was on its way out, or at a limit of time or steps. It goes on for up to 510 fs after the hardest collision while a halogen, or a projectile heavier than He, is driven in and most of the energy is potential, since it may then rebound. If a bond has changed, an atom other than H is over 2 Å from its place, or the slab has gained or lost an atom, it's then relaxed with its back held, which is a sudden quench.", "surface": "The slab was cut from the bulk crystal, with 3 bilayers and an H-capped back. The lowest bilayer and its H are held. The modified layer is the lowest of 9,189 structures that a search on learned potentials tried, of which r²SCAN+rVV10 in our DFT code relaxed and ranked the best. It needn't be the form that a plasma leaves. For this impact it was thickened by 3.1 Å of its crystal. The cell is Si₇₂F₆H₁₂, over 115 Å², and 13.3 Å thick. Here only 27 atoms count as its back, and the rest are free. Before the impact, as judged by distance, 6 of the cell's 6 F atoms are already bonded to the host (as 6 SiF).", "known_errors": "This is one trajectory, and no yield or mean. The first collision changes smoothly with the aim and the energy, but what leaves and what damage stays can change wholly with a shift of a few tenths of an Å, as a real surface's vibrations would bring. The surface is undamaged, where one under a plasma is soon disordered. The electrons stay in their ground state, so an ion's neutralisation energy and any heating of the electrons are left out. Along the part of its path that lies no more than 1 Å outside the slab, Lindhard and Scharff's formula puts the projectile's loss to them at 0.7 eV (3% of its energy), which is only a rough guide for so slow an atom. The usual cells' sizes and frictions were tested with the learned potential NEP89 and a ZBL repulsion, on 780 impacts of Ar at 25 to 75 eV on 13 surfaces, against cells of about 800 to 1,500 atoms, which for the amorphous ones were wider but no deeper. The projectile's fate was the same in 97%, and the energy that it kept differed by a mean 0.4% of the impact's. Where either cell lost an atom off its top, both lost as many in about 70%. The counts of broken bonds differed by 28% of their mean. This sort of impact hasn't been checked against measurements.", "depths": "Depths count down from the host's top, which is the highest atom of its own elements in the slab at rest, outside any loose molecule, and are negative above that. Bonds are judged by distance.", "first_atoms_near_the_line_of_flight_in_r²SCAN": [{"atom": "H", "depth_Å": -1.48, "off_the_line_by_Å": 0.1, "bonded_to": "1 Si", "its_shortest_bond_Å": 1.49, "Bader_charge_e": -0.59}, {"atom": "Si", "depth_Å": 0.01, "off_the_line_by_Å": 0.1, "bonded_to": "3 Si and 1 H", "its_shortest_bond_Å": 1.49, "Bader_charge_e": 0.73}, {"atom": "Si", "depth_Å": 7.08, "off_the_line_by_Å": 0.1, "bonded_to": "4 Si", "its_shortest_bond_Å": 2.35}, {"atom": "Si", "depth_Å": 9.42, "off_the_line_by_Å": 0.1, "bonded_to": "4 Si", "its_shortest_bond_Å": 2.35}], "outcome_in_r²SCAN": "The Ar is reflected, and keeps 1.80 eV (7.2% of its energy). Knocked off the top: H. Once relaxed, atoms of the slab that have moved by over 1 Å: 1 Si (it began level with the host's top). The furthest move is 4.51 Å. Bonds between its remaining atoms that are broken: 3 Si–Si. New ones: 7 Si–Si (2.38 to 2.73 Å).", "the_trajectory_in_r²SCAN": {"fs": 371, "steps": 313, "the_projectile's_greatest_depth_Å": 0.0, "its_closest_approaches_Å": {"F": 2.85, "H": 1.26, "Si": 1.94}, "falls_to_a_lower_electronic_state": ["0.19 eV at 42 fs, of which 0.19 went back into motion"], "what_came_clear": [{"what": "H", "through": "the top", "clear_after_fs": 53, "from_depths_Å": [-1.5], "kinetic_energy_far_away_eV": 5.14, "degrees_from_the_normal": 45, "cost_of_the_rest_of_its_way_when_taken_out_eV": 0.02}, {"what": "Ar", "through": "the top", "clear_after_fs": 311, "kinetic_energy_far_away_eV": 1.8, "degrees_from_the_normal": 3, "turned_by_degrees": 177, "cost_of_the_rest_of_its_way_when_taken_out_eV": 0.03}], "greatest_kinetic_energy_of_one_of_the_slab's_atoms_eV": {"Si": {"in_the_trajectory": 6.86, "from_a_head-on_collision_of_two_free_atoms": 24.24}, "F": {"in_the_trajectory": 0.27, "from_a_head-on_collision_of_two_free_atoms": 21.84}, "H": {"in_the_trajectory": 7.16, "from_a_head-on_collision_of_two_free_atoms": 2.4}}, "where_the_energy_is_at_the_end_eV": {"the_motion_of_all_that_left": 6.94, "the_motion_of_all_that_stayed": 1.7, "potential_energy": 11.44, "taken_up_by_friction": 4.94, "lost_in_changes_of_electronic_state": 0.0, "lost_by_the_total's_error": -0.03}, "some_steps": {"columns": ["fs", "the projectile's depth, Å", "its kinetic energy, eV", "its nearest atom, Å", "the slab's kinetic energy, eV", "the potential energy, eV"], "rows": [[1.2, -4.42, 25.0, "H 2.95", 0.0, 0.0], [7.1, -3.78, 24.89, "H 2.31", 0.0, 0.11], [13.0, -3.13, 23.95, "H 1.74", 0.04, 1.01], [19.0, -2.51, 19.6, "H 1.34", 0.49, 4.89], [22.2, -2.21, 15.16, "H 1.26", 2.46, 7.43], [26.6, -1.87, 11.36, "H 2.02", 9.54, 4.12], [35.3, -1.27, 8.49, "Si 1.96", 8.95, 7.57], [46.9, -0.67, 3.54, "H 2.00", 12.15, 9.27], [114.7, 0.0, 0.01, "Si 3.20", 3.79, 15.69], [195.7, -0.51, 0.44, "F 2.86", 2.79, 13.29], [249.7, -1.72, 1.7, "F 3.21", 2.78, 11.43], [291.7, -2.96, 1.85, "F 3.81", 2.52, 11.26], [332.2, null, null, null, 2.42, 11.07]]}}, "the_hardest_collision": {"about": "The step with the greatest force on the projectile, before anything had left. Its potential energy counts from the slab at rest and the projectile far away, and is a single point in each method on r²SCAN's structures. ", "fs": 22.2, "depth_Å": -2.21, "nearest_atom": "H", "distance_Å": 1.26, "r²SCAN_force_eV_per_Å": 17.7, "the_projectile's_kinetic_energy_eV": 15.16, "potential_energy_eV": {"r²SCAN": 7.43, "r²SCAN+rVV10": 7.32, "PBEsol": 7.01, "RPBE": 7.58}, "the_methods'_spread": "0.57 eV, which is 2% of the impact's energy"}, "afterwards": {"about": "The slab was relaxed in r²SCAN to forces of 0.06 eV/Å, which can leave a few tenths of an eV of strain. The lasting energy is that of this slab, and of each atom or group that was taken out, relaxed and at rest, over the untouched slab's and the free projectile's. The other methods' are single points on r²SCAN's structures. One k-point couples the damage to its periodic images, so each method's value includes +0.10 eV, by which a shifted 2×2 mesh changes r²SCAN's on the same structures.", "lasting_energy_eV (negative is downhill)": {"r²SCAN": 9.15, "r²SCAN+rVV10": 9.08, "PBEsol": 7.9, "RPBE": 8.23}, "methods_on_its_sign": "they agree", "starting_places_with_no_like_atom_within_1_Å": "1 Si and 1 H", "net_moment_before_and_after_μB": [0.0, 1.0], "the_furthest_moves_of_over_1_Å": ["Si from -0.09 -0.03 -0.01 to -0.08 -0.01 -4.52"]}, "starting_structure": {"about": "36 atoms at and beneath the first contact, relaxed in r²SCAN. All places are in Cartesian Å, with x and y from the aim, and z from the host's top. The line of flight crosses x = y = 0 at z = -0.01.", "cell": [[-5.766, 9.986, 0.0], [-5.766, -9.986, 0.0], [0.0, 0.0, 27.3]], "r²SCAN_gap_on_these_k-points_eV": 1.66, "atoms": ["F 1.79 3.29 1.55", "F 1.81 -3.38 1.55", "F -3.96 -0.04 1.55", "F 3.77 -0.04 1.55", "F -1.98 3.30 1.55", "F -1.99 -3.37 1.55", "H -0.09 -0.04 1.48", "Si 5.67 3.29 0.00", "Si -0.09 -0.03 -0.01", "Si 1.82 -3.37 -0.06", "Si -3.94 -0.03 -0.06", "Si 3.75 -0.03 -0.07", "Si 1.82 3.29 -0.06", "Si -2.01 3.30 -0.06", "Si -2.01 -3.36 -0.06", "Si 1.82 1.07 -0.80", "Si -2.01 1.07 -0.80", "Si 3.76 -2.26 -0.79", "Si -3.95 -2.26 -0.79", "Si 3.76 4.40 -0.79", "Si 1.82 -5.59 -0.80", "Si -0.09 -2.24 -0.80", "Si -0.09 4.42 -0.80", "Si 5.67 1.09 -0.80", "Si 3.75 -2.26 -3.15", "Si -0.09 4.40 -3.15", "Si -3.94 -2.26 -3.15", "Si 1.83 1.07 -3.15", "Si -0.09 -2.25 -3.15", "Si -2.02 1.07 -3.15", "Si 1.83 -1.14 -3.94", "Si -0.09 2.18 -3.93", "Si -2.02 -1.14 -3.94", "Si 3.75 2.18 -3.94", "Si -0.09 -4.47 -3.93", "Si -3.94 2.18 -3.94"]}, "run_times": ["r²SCAN relaxation in VASP (90 atoms): 593 s on 32 vCPUs (AMD EPYC).", "single points of a free atom or molecule in VASP, in several spin states (r²SCAN), 2 runs (1 atoms): 30 to 32 s each on 16 vCPUs (AMD EPYC).", "a leg of a r²SCAN trajectory in VASP, 3 runs (91 atoms): 4,951 to 7,287 s each on 32 vCPUs (AMD EPYC, Intel Xeon).", "r²SCAN relaxation in VASP, after an impact (89 atoms): 1,422 s on 32 vCPUs (Intel Xeon).", "single points in VASP (r²SCAN, r²SCAN+rVV10, PBEsol, RPBE), 3 runs (89 to 91 atoms): 155 to 407 s each on 32 vCPUs (Intel Xeon).", "single points of a free atom or molecule in VASP, in several spin states (r²SCAN, r²SCAN+rVV10, PBEsol, RPBE), 2 runs (1 atoms): 54 to 65 s each on 16 vCPUs (AMD EPYC).", "single point in VASP (r²SCAN), 2 runs (89 to 90 atoms): 112 to 316 s each on 32 vCPUs (AMD EPYC, Intel Xeon).", "r²SCAN single point in VASP, with Bader's charges by critic2 (90 atoms): 138 s on 32 vCPUs (AMD EPYC)."]}